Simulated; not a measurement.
{"formula": "Sr2YAsO6", "space_group": "Fm-3m", "property": "dielectric response", "method": {"name": "r²SCAN perturbation theory, at 0 K", "program": "dft", "known_error": "In our tests against measurements, in r²SCAN, electronic permittivities of main-group and closed-shell compounds were typically 4% too high (65 crystals)."}, "notes": ["The indices and the reflectance, at normal incidence, hold well below the gap and above the vibrations, and the polarisability is by Clausius and Mossotti's relation.", "Tensors have x along a and y in the plane of a and b, and a Born tensor is that of the atom at its site's listed position, with a row for each direction of the field.", "The listed frequencies are harmonic, at Γ and transverse, with each degenerate set given once, and a negative one is imaginary. Stability away from Γ wasn't calculated.", "The remaining notes are on the crystal's structure and ground state.", "The gap in r²SCAN is typically 20 to 30% too narrow, by our tests."], "caution": "Some of these results are doubtful; see the notes after them.", "values": {"static_permittivity": null, "electronic_permittivity": 3.8, "ionic_permittivity": null, "refractive_index": 1.95, "principal_refractive_indices": [1.95, 1.95, 1.95], "birefringence": 0.0, "reflectance_below_the_gap": 0.104, "electronic_polarisability_Å3_per_formula_unit": 15.0, "static_permittivity_tensor": null, "electronic_permittivity_tensor": [[3.8, 0, 0], [0, 3.8, 0], [0, 0, 3.8]], "born_charges_e": [{"site": "Sr", "mean": 2.54}, {"site": "Y", "mean": 4.13}, {"site": "As", "mean": 5.04}, {"site": "O", "mean": -2.37, "tensor": [[-3.42, 0, 0], [0, -1.85, 0], [0, 0, -1.85]]}], "infrared_active_frequencies_cm-1": [109, 255, 405, 657], "permittivity_that_each_adds": null, "other_optical_frequencies_cm-1": [-115, 115, 277, 448, 585, 815], "highest_polar_longitudinal_frequency_cm-1": 768}, "structure": {"cell": {"a": 8.038}, "sites": [["Sr", "8c", 0.25, 0.25, 0.25], ["Y", "4a", 0, 0, 0], ["As", "4b", 0.5, 0.5, 0.5], ["O", "24e", 0.2719, 0, 0]], "relaxed_in": "r²SCAN", "starting_structure": "a guess, made by putting other elements into a known structure and scaling its cell"}, "ground_state": {"method": "r²SCAN", "program": "dft", "energy_above_hull_meV_per_atom": 67, "magnetic_order": "none"}, "notes_on_the_results": {"notes": ["The static permittivity is too unsure to count as a result. A vibration at Γ is imaginary, at 115i cm⁻¹, so in r²SCAN the crystal would distort, unless zero-point motion or heat holds it. The ions' response holds only at a minimum. Moving the atoms along the vibration at 115i cm⁻¹ would lower the space group to I4/m, R-3 or C2/m, or further, depending on how its components are combined. As calculated, the static permittivity would be 26.2.", "The lowest optical vibration's kinetic energy is 100% O, and the highest one's 100% O.", "The structure's symmetry forbids piezoelectricity."]}, "run_times": {"this_property": ["r²SCAN DFPT Γ-point phonons, permittivity and Born charges with their ground state (10 atoms, 4×4×4 k-mesh, further k-points of its own for the field's response): 59 s on 4 vCPUs (Intel Xeon)."]}}